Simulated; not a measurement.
{"material": "Pbam Ti₉Se₂(100) on Ia-3 Dy₂O₃(110)", "family": "metals on semiconductors and insulators", "design": {"substrate": "Dy2O3", "film": "Ti9Se2", "fit": 1}, "method": "One abrupt interface between two stoichiometric slabs in vacuum, at 0 K, with the film strained to the substrate. Indices are on the axes of each space group's standard setting. Each crystal was relaxed beforehand in r²SCAN+rVV10 in VASP. The learned potential PET-MAD ranked its faces and endings, and with D3 chose the arrangement, and but for magnetic metals and some other magnets set the film's thinning and inner displacements and each slab's far face, which DFT holds as they are. r²SCAN+rVV10 in our DFT code (PAW, 480 eV, dipole correction) relaxed up to 6 Å on each side of the interface, and the same atoms of each slab alone, for up to three pairs of endings. The values are those of the pair with the highest work of separation less the cost of its two cuts, which is the potential's less what the bare slabs gain in DFT. Band edges are those of the unstrained bulk crystals in HSE06, plus any spin–orbit shift from r²SCAN in VASP, lined up by the atoms' potentials in each slab's middle, and followed to the interface along any field there.", "check_against_measurements": {"summary": "The barriers were compared with published measurements on 249 pairs, whatever face was measured and with a pair's two barriers related by its measured gap, and were 0.45 eV off for electrons and 0.53 for holes (root mean square), with the largest misses on wide gaps. Their differences between two substrates under one metal beat predicting none, though for electrons only narrowly without the gaps of over 5 eV, but those between two metals on one substrate didn't: they were 0.44 eV off against 0.38, though 70% of those measured at 0.2 eV or more had the right sign. The works were compared with those of 62 pairs, mostly from liquid drops on ceramics or glass and then raised by 28% (the median by which the solid metals' calculated surface energies exceed their liquids' measured surface tensions), and were 0.76 J/m² too high on average, most of all on nitrides, SiC and diamond, and their differences were worse than predicting none (1.04 against 0.54 J/m²). The dipole is unchecked. Where two metals' barriers were calculated to differ by 0.65 eV or more, the measured difference was typically a third of that, so a ranking of metals is the calculation's, and may not hold in real contacts. The 25 electron barriers that were calculated at 0.6 eV or less, with 1.5 eV or more for holes, were 0.5 eV too low on average. About a fifth of the library was added after this comparison: most of its magnets, ordered alloys and semimetals, every crystal of over 24 atoms, and those with Pr, Nd or a noble gas. Eleven electron barriers with those metals, seven of them Cr's, were then 0.77 eV off, or 0.43 without Cr on BN, which was 2.2 eV too low. Three more were stopped unfinished.", "properties": {"electron barrier": {"bar": "missed, with an error in a change of substrate of 0.63 eV, against a bar of 0.40 and 1.31 for predicting no change", "least_change_taken_as_resolved": "0.65 eV"}, "hole barrier": {"bar": "missed, with an error in a change of substrate of 0.80 eV, against a bar of 0.40 and 1.71 for predicting no change", "least_change_taken_as_resolved": "0.8 eV"}}, "failed": {"a barrier's change between two metals on one substrate": "an error of 0.44 eV, against a bar of 0.40 and 0.38 for predicting no change", "work of separation": "an error in a change of 1.04 J/m², against a bar of 0.45 and 0.54 for predicting no change"}}, "known_limit": "Against measurements of liquid metals on crystals with a gap, this method's works of separation did worse than predicting no change. They are those of ideal, clean faces, and can be many times the measured ones, above all on diamond, SiC and nitrides. Where our DFT code holds a lanthanide's 4f shell in the core, it uses pslibrary's PAW files with an added f projector. That projector was set by agreement with VASP, so a repeat in VASP isn't wholly independent.", "warnings": ["The 4f electrons of Dy are held in the core, as for a trivalent atom, by pslibrary's PAW files with an added f projector that was set by agreement with VASP.", "Only those faces of Dy₂O₃ that have small cells were tried, so it may have one of lower energy.", "Nothing tests how far the two crystals would react in time, or whether this interface could be grown. Other faces, endings or oxygen contents can give very different values."], "caution": "Some of these results are doubtful; see the notes after them.", "substrate": {"formula": "Dy2O3", "space_group": "Ia-3", "lattice_lengths_A": [10.57, 10.57, 10.57], "face": "(110)", "cells_in_the_ending": 1, "outer_planes_before_relaxing": "Dy₃O₃, DyO₃ at 0.4 Å, DyO₃ at 1.9 Å, Dy₃O₂ at 2.2 Å", "on_the_relaxed_bare_face": "each element's outermost atom lies at a depth of 0.0 Å for O and 0.0 Å for Dy", "hse06_gap_eV": 5.49, "r2scan_rvv10_gap_without_spin_orbit_coupling_eV": 4.43, "spin_orbit_coupling_included": true, "bare_ionisation_energy_eV": 5.86, "bare_electron_affinity_eV": 0.37}, "film": {"formula": "Ti9Se2", "space_group": "Pbam", "lattice_lengths_A": [6.796, 15.381, 3.469], "face": "(100)", "cells_in_the_ending": 1, "outer_planes_before_relaxing": "Ti, Ti₂ at 0.8 Å, Ti₂ at 1.2 Å, Ti₂ at 2.0 Å (the cut goes through a plane of Ti₂, and leaves it partly filled, with Ti)", "on_the_relaxed_bare_face": "each element's outermost atom lies at a depth of 0.0 Å for Ti and 2.5 Å for Se", "note": "The lattice lengths are the unstrained crystal's, and the bare levels the strained film's.", "bare_work_function_eV": 3.93}, "fit": "3 cells of Ti₉Se₂(100) on 2 of Dy₂O₃(110), with [001] along [001], in 158.0 Å² and 332 atoms; the film is strained by +1.6% and −2.8% in the plane and +0.5% along its normal", "values": {"electron_barrier_eV": 1.07, "hole_barrier_eV": 4.42, "work_of_separation_J_per_m2": 2.06, "shortest_distance_across_A": 1.82, "interface_dipole_eV": 2.5}, "standard_errors": {"work_of_separation_J_per_m2": 0.02, "electron_barrier_eV": 0.13, "hole_barrier_eV": 0.13, "interface_dipole_eV": 0.03, "shortest_distance_across_A": 0.01}, "definitions": {"electron_barrier_eV": "The substrate's conduction edge less the Fermi level.", "hole_barrier_eV": "The Fermi level less the substrate's valence edge.", "work_of_separation_J_per_m2": "The energy to part the interface into two relaxed slabs, with the film still strained.", "shortest_distance_across_A": "The shortest distance between an atom of the substrate and one of the film.", "interface_dipole_eV": "How far joining raises the film's levels against the substrate's, from where a common vacuum level puts them.", "standard_errors": "Rough allowances for tied endings, a field in a slab, charge in r²SCAN's bands or a semimetal's gap on the k-mesh. They aren't statistical, and leave out the method's own error."}, "search": ["the learned potential PET-MAD, with D3's dispersion, relaxed 120 placings of 6 pairs of endings, and has a work of separation of 2.27 J/m² for this one", "Dy₂O₃ ends, before relaxing and in one cell of its face, in Dy₃O₃, DyO₃ at 0.4 Å, DyO₃ at 1.9 Å, Dy₃O₂ at 2.2 Å", "Ti₉Se₂ ends, before relaxing and in one cell of its face, in Ti, Ti₂ at 0.8 Å, Ti₂ at 1.2 Å, Ti₂ at 2.0 Å (the cut goes through a plane of Ti₂, and leaves it partly filled, with Ti)", "the potential has no spin, and was given Y in place of Dy"], "other_endings": ["in the same DFT with Dy₂O₃ ending in DyO₃, Dy₃O₂ at 0.4 Å, O at 0.6 Å, Dy₃O₃ at 2.1 Å, which ranks 0.05 J/m² behind: electron barrier 0.80 eV, hole barrier 4.69 eV, dipole +2.56 eV and work of separation 2.01 J/m², with a bare ionisation energy of 6.06 eV for Dy₂O₃ and Ti–O nearest across (its joined cell's furthest atom, of Ti, moved 3.43 Å; less sure, for a field in a slab and a rearranged joined cell)", "in the same DFT with Ti₉Se₂ ending in Ti, Ti at 0.4 Å, Ti₂ at 1.2 Å, TiSe₂ at 1.9 Å (the cut goes through a plane of Ti₂, and leaves it partly filled, with Ti), which ranks 0.40 J/m² behind: electron barrier 0.90 eV, hole barrier 4.59 eV, dipole +2.11 eV and work of separation 1.66 J/m², with a bare work function of 3.37 eV for Ti₉Se₂ and Ti–O nearest across (its joined cell's furthest atom, of Ti, moved 1.74 Å; less sure, for a rearranged joined cell)", "another pair of endings ties with the first, in this ranking or in the potential's alone, so its values could have come first"], "bonding": "shortest distance across 1.82 Å (Ti–O, the film's atom first); contacts within 1.17 times their covalent radii and 0.7 Å of both atoms' shortest: Ti–O 7.0 per nm² at 1.82–2.06 Å, Ti–Dy 7.0 per nm² at 2.98–3.85 Å", "structure": {"cell_A": [[6.102, 8.63, 0.0], [-12.205, 8.63, 0.0], [0.0, 0.0, 46.08]], "symbols": "O Dy O O Dy Dy O O Dy O Dy O O O Dy Dy O O O Dy O Dy O O Dy Dy O O Dy O Dy O O O Dy Dy O O O Dy O Dy O O Dy Dy O O Dy O Dy O O O Dy Dy O O O Dy O Dy O O Dy Dy O O Dy O Dy O O O Dy Dy O O O Dy O Dy O O Dy Dy O O Dy O Dy O O O Dy Dy O O O Dy O Dy O O Dy Dy O O Dy O Dy O O O Dy Dy O O O Dy O Dy O O Dy Dy O O Dy O Dy O O O Dy Dy O O O Dy O Dy O O Dy Dy O O Dy O Dy O O O Dy Dy O O O Dy O Dy O O Dy Dy O O Dy O Dy O O O Dy Dy O O O Dy O Dy O O Dy Dy O O Dy O Dy O O O Dy Dy O O O Dy Ti Se Ti Se Ti Ti Ti Ti Ti Ti Ti Ti Se Ti Se Ti Ti Ti Ti Ti Ti Ti Ti Se Ti Se Ti Ti Ti Ti Ti Ti Ti Ti Se Ti Se Ti Ti Ti Ti Ti Ti Ti Ti Se Ti Se Ti Ti Ti Ti Ti Ti Ti Ti Se Ti Se Ti Ti Ti Ti Ti Ti Ti Ti Se Ti Se Ti Ti Ti Ti Ti Ti Ti Ti Se Ti Se Ti Ti Ti Ti Ti Ti Ti Ti Se Ti Se Ti Ti Ti Ti Ti Ti Ti Ti Se Ti Se Ti Ti Ti Ti Ti Ti Ti Ti Se Ti Se Ti Ti Ti Ti Ti Ti Ti Ti Se Ti Se Ti Ti Ti Ti Ti Ti Ti", "substrate_atoms": 200, "positions_from_the_learned_potential_A": [[0.85, 4.25, 7.13], [-7.9, 8.84, 7.32], [-8.38, 10.96, 7.19], [-5.56, 14.55, 7.35], [1.54, 2.22, 7.5], [4.6, 6.52, 7.53], [2.44, 6.97, 7.39], [-3.71, 10.58, 7.7], [-1.24, 4.16, 7.67], [-9.94, 8.65, 7.74], [1.72, 5.34, 8.84], [5.24, 7.82, 9.08], [-6.96, 9.44, 9.14], [-8.17, 13.85, 9.12], [-7.8, 11.62, 9.23], [-1.71, 7.25, 9.15], [-5.61, 12.01, 9.38], [2.08, 3.1, 9.42], [-0.47, 5.39, 9.38], [-4.74, 9.89, 9.48], [-0.73, 8.53, 10.79], [4.37, 6.62, 10.91], [2.05, 6.43, 10.87], [-0.46, 2.31, 11.06], [-1.51, 4.32, 11.13], [-7.63, 8.63, 11.14], [-5.63, 14.96, 11.19], [-8.16, 10.84, 11.36], [-10.47, 10.65, 11.36], [-5.36, 8.7, 11.45], [-1.33, 7.41, 12.76], [-5.63, 11.86, 12.83], [-8.16, 14.2, 12.84], [-0.47, 5.25, 12.92], [1.72, 5.67, 13.0], [-4.38, 9.99, 13.0], [2.05, 3.46, 13.07], [0.85, 7.83, 13.15], [-11.35, 9.44, 13.16], [-7.82, 12.01, 13.24], [3.9, 8.62, 14.54], [-4.77, 13.08, 14.62], [-2.32, 6.71, 14.63], [-8.43, 10.47, 14.78], [4.58, 6.47, 14.86], [1.53, 2.16, 14.86], [-0.73, 2.48, 14.95], [2.32, 6.24, 15.1], [1.72, 8.49, 15.11], [-6.95, 12.95, 15.18], [-4.38, 9.57, 16.49], [2.2, 3.51, 16.57], [-0.85, 5.11, 16.58], [-11.21, 9.49, 16.66], [-1.72, 7.27, 16.73], [-7.82, 11.59, 16.73], [0.47, 7.7, 16.81], [5.11, 7.37, 16.89], [-6.58, 9.72, 16.9], [1.33, 5.53, 16.97], [-6.83, 12.86, 18.28], [1.33, 2.3, 18.36], [-4.05, 10.74, 18.37], [2.58, 6.61, 18.51], [-7.63, 8.63, 18.6], [-1.53, 4.32, 18.6], [-8.68, 10.65, 18.69], [-2.05, 6.52, 18.83], [-7.43, 14.96, 18.84], [0.73, 4.4, 18.92], [-7.43, 11.73, 20.2], [0.47, 7.52, 20.36], [-11.23, 9.83, 20.31], [-6.59, 9.57, 20.42], [-4.39, 9.95, 20.42], [1.74, 5.67, 20.43], [5.1, 7.75, 20.66], [-5.23, 12.15, 20.65], [-8.25, 13.76, 20.73], [-1.74, 7.63, 20.73], [0.75, 4.37, 22.04], [-7.9, 8.75, 22.03], [-8.58, 11.04, 22.0], [-5.35, 14.76, 22.37], [1.44, 2.12, 22.29], [-7.57, 15.06, 22.4], [2.42, 6.84, 22.38], [-3.78, 10.47, 22.56], [-1.38, 4.19, 22.69], [-10.07, 8.62, 22.7], [1.66, 5.35, 23.82], [5.43, 7.86, 24.37], [-7.23, 9.54, 23.98], [-8.35, 13.92, 24.32], [-7.99, 11.74, 24.03], [-1.78, 7.43, 24.37], [-5.78, 11.95, 24.09], [1.87, 3.09, 24.32], [-0.39, 5.65, 24.55], [-5.0, 9.66, 24.22], [-2.2, 12.88, 7.13], [1.26, 8.84, 7.32], [0.77, 10.96, 7.19], [-2.51, 5.92, 7.35], [-1.51, 10.85, 7.5], [-4.55, 6.52, 7.53], [-6.71, 6.97, 7.39], [-0.66, 1.95, 7.7], [-4.29, 12.79, 7.67], [-0.79, 8.65, 7.74], [-7.43, 5.34, 8.84], [-3.91, 7.82, 9.08], [2.19, 9.44, 9.14], [-5.12, 5.22, 9.12], [1.35, 11.62, 9.23], [-4.76, 15.88, 9.15], [-2.56, 3.38, 9.38], [-0.97, 11.73, 9.42], [-3.52, 14.02, 9.38], [-1.69, 1.25, 9.48], [-9.89, 8.53, 10.79], [-4.78, 6.62, 10.91], [-7.1, 6.43, 10.87], [-3.51, 10.94, 11.06], [-4.56, 12.95, 11.13], [1.52, 8.63, 11.14], [-2.58, 6.33, 11.19], [1.0, 10.84, 11.36], [-1.32, 10.65, 11.36], [3.79, 8.7, 11.45], [-10.48, 7.41, 12.76], [-2.58, 3.23, 12.83], [-5.11, 5.57, 12.84], [-3.53, 13.88, 12.92], [-7.43, 5.67, 13.0], [-1.33, 1.36, 13.0], [-1.0, 12.09, 13.07], [-8.3, 7.83, 13.15], [-2.2, 9.44, 13.16], [-4.77, 3.38, 13.24], [-5.25, 8.62, 14.54], [-1.72, 4.45, 14.62], [-5.38, 15.34, 14.63], [0.73, 10.47, 14.78], [-4.58, 6.47, 14.86], [-1.53, 10.79, 14.86], [-3.78, 11.11, 14.95], [-6.83, 6.24, 15.1], [-7.43, 8.49, 15.11], [-3.9, 4.32, 15.18], [-1.33, 0.94, 16.49], [-0.85, 12.14, 16.57], [-3.9, 13.74, 16.58], [-2.05, 9.49, 16.66], [-4.77, 15.9, 16.73], [1.33, 11.59, 16.73], [-8.68, 7.7, 16.81], [-4.05, 7.37, 16.89], [2.58, 9.72, 16.9], [-1.72, 14.16, 16.97], [-3.78, 4.23, 18.28], [-1.72, 10.93, 18.36], [-1.0, 2.11, 18.37], [-6.58, 6.61, 18.51], [1.53, 8.63, 18.6], [-4.58, 12.95, 18.6], [0.47, 10.65, 18.69], [-5.11, 15.15, 18.83], [-4.38, 6.33, 18.84], [-2.32, 13.03, 18.92], [1.71, 11.73, 20.24], [-8.7, 7.52, 20.32], [-2.05, 9.81, 20.31], [2.57, 9.54, 20.42], [-1.36, 1.34, 20.39], [-7.42, 5.66, 20.45], [-4.04, 7.75, 20.6], [-2.21, 3.57, 20.7], [-5.25, 5.12, 20.66], [-4.79, 16.28, 20.72], [-2.14, 12.91, 22.05], [1.27, 8.72, 22.1], [0.78, 10.91, 22.14], [-2.33, 6.19, 22.46], [-1.51, 10.73, 22.26], [-4.58, 6.42, 22.38], [-6.8, 6.85, 22.45], [-0.76, 1.96, 22.45], [-4.33, 12.76, 22.58], [-0.9, 8.6, 22.73], [-7.26, 5.2, 23.94], [-4.09, 7.61, 24.52], [2.06, 9.21, 24.28], [-5.1, 4.9, 23.79], [1.4, 11.53, 24.29], [-4.61, 15.87, 24.3], [-2.38, 3.1, 24.47], [-0.92, 11.53, 24.24], [-3.42, 13.94, 24.41], [4.21, 9.6, 23.97], [-2.05, 7.31, 38.95], [-8.96, 12.18, 38.28], [-1.52, 4.77, 38.23], [-4.07, 8.73, 38.39], [1.24, 4.97, 37.69], [-6.54, 8.32, 37.78], [-3.95, 6.49, 36.96], [-7.2, 10.94, 36.93], [-1.07, 6.61, 36.48], [-10.07, 10.81, 36.38], [-0.43, 4.0, 35.76], [-4.85, 9.28, 35.82], [2.0, 4.44, 35.07], [-7.52, 9.01, 35.15], [-2.85, 7.87, 34.94], [-8.19, 11.63, 34.32], [-2.42, 5.4, 34.33], [-4.99, 7.23, 33.57], [0.24, 5.69, 33.52], [-5.87, 10.01, 33.18], [1.11, 2.91, 33.13], [-8.55, 9.7, 32.37], [-2.14, 7.35, 32.33], [-8.95, 12.17, 31.73], [-1.45, 4.72, 31.64], [-4.15, 8.78, 31.55], [1.25, 4.97, 30.82], [-6.61, 8.35, 31.09], [-3.93, 6.5, 30.28], [-7.21, 10.91, 30.25], [-1.02, 6.58, 29.67], [-10.19, 10.84, 29.69], [-0.45, 4.01, 28.69], [-4.9, 9.13, 29.16], [2.03, 4.44, 28.16], [-8.13, 9.21, 28.51], [-2.86, 7.86, 28.25], [-8.1, 11.69, 27.4], [-2.4, 5.45, 27.51], [-4.69, 7.26, 26.4], [0.17, 5.74, 26.42], [-6.1, 9.64, 27.08], [1.59, 2.66, 26.16], [-8.2, 9.32, 25.64], [-0.02, 10.18, 38.95], [-6.92, 15.06, 38.28], [0.52, 7.64, 38.23], [-2.04, 11.61, 38.39], [3.27, 7.85, 37.69], [-4.51, 11.2, 37.78], [-1.92, 9.37, 36.96], [-5.16, 13.82, 36.93], [0.97, 9.49, 36.48], [-8.03, 13.69, 36.38], [1.6, 6.88, 35.76], [-2.81, 12.16, 35.82], [4.03, 7.32, 35.07], [-5.49, 11.89, 35.15], [-0.81, 10.74, 34.94], [-6.16, 14.51, 34.32], [-0.38, 8.28, 34.33], [-2.95, 10.1, 33.57], [2.28, 8.57, 33.52], [-3.83, 12.88, 33.18], [3.15, 5.79, 33.13], [-6.51, 12.58, 32.37], [-0.11, 10.22, 32.33], [-6.91, 15.05, 31.73], [0.58, 7.6, 31.64], [-2.11, 11.66, 31.55], [3.27, 7.84, 30.83], [-4.56, 11.21, 31.03], [-1.97, 9.35, 30.29], [-5.13, 13.87, 30.27], [0.97, 9.45, 29.7], [-8.07, 13.74, 29.7], [1.51, 6.93, 28.69], [-2.96, 12.13, 29.0], [3.98, 7.29, 28.24], [-5.63, 12.01, 28.56], [-0.89, 10.74, 28.41], [-6.04, 14.56, 27.59], [-0.53, 8.38, 27.37], [-3.48, 10.16, 27.13], [2.05, 8.65, 26.15], [-1.22, 10.94, 25.93], [3.62, 5.6, 26.25], [-5.63, 12.12, 26.01], [-4.09, 4.43, 38.95], [-10.99, 9.31, 38.28], [2.55, 10.52, 38.23], [-6.1, 5.86, 38.39], [-0.8, 2.09, 37.69], [-2.48, 14.08, 37.78], [0.11, 12.25, 36.96], [-9.23, 8.06, 36.93], [-3.1, 3.73, 36.48], [-6.0, 16.56, 36.38], [3.64, 9.76, 35.76], [-6.88, 6.4, 35.82], [-0.04, 1.57, 35.07], [-3.46, 14.76, 35.15], [-4.88, 4.99, 34.94], [-10.22, 8.76, 34.32], [1.65, 11.16, 34.33], [-0.92, 12.98, 33.57], [-1.79, 2.81, 33.52], [-7.9, 7.13, 33.18], [5.18, 8.67, 33.13], [-4.48, 15.46, 32.37], [-4.18, 4.47, 32.33], [-10.98, 9.29, 31.73], [2.61, 10.47, 31.64], [-6.18, 5.9, 31.55], [-0.79, 2.08, 30.8], [-2.47, 14.09, 30.95], [0.13, 12.27, 30.27], [-9.31, 7.98, 30.27], [-3.04, 3.69, 29.68], [-6.13, 16.61, 29.71], [3.54, 9.78, 28.68], [-6.66, 6.7, 29.01], [-0.06, 1.54, 28.11], [-3.32, 14.73, 28.45], [-4.78, 5.05, 28.24], [-10.42, 8.47, 27.36], [1.46, 11.19, 27.5], [-0.99, 13.22, 27.37], [-1.88, 2.82, 26.35], [-7.78, 7.19, 26.71], [5.3, 8.32, 26.32], [-3.41, 13.31, 26.22]], "relaxed_positions_A": [[0.85, 4.25, 7.13], [-7.9, 8.84, 7.32], [-8.38, 10.96, 7.19], [-5.56, 14.55, 7.35], [1.54, 2.22, 7.5], [4.6, 6.52, 7.53], [2.44, 6.97, 7.39], [-3.71, 10.58, 7.7], [-1.24, 4.16, 7.67], [-9.94, 8.65, 7.74], [1.72, 5.34, 8.84], [5.24, 7.82, 9.08], [-6.96, 9.44, 9.14], [-8.17, 13.85, 9.12], [-7.8, 11.62, 9.23], [-1.71, 7.25, 9.15], [-5.61, 12.01, 9.38], [2.08, 3.1, 9.42], [-0.47, 5.39, 9.38], [-4.74, 9.89, 9.48], [-0.73, 8.53, 10.79], [4.37, 6.62, 10.91], [2.05, 6.43, 10.87], [-0.46, 2.31, 11.06], [-1.51, 4.32, 11.13], [-7.63, 8.63, 11.14], [-5.63, 14.96, 11.19], [-8.16, 10.84, 11.36], [-10.47, 10.65, 11.36], [-5.36, 8.7, 11.45], [-1.33, 7.41, 12.76], [-5.63, 11.86, 12.83], [-8.16, 14.2, 12.84], [-0.47, 5.25, 12.92], [1.72, 5.67, 13.0], [-4.38, 9.99, 13.0], [2.05, 3.46, 13.07], [0.85, 7.83, 13.15], [-11.35, 9.44, 13.16], [-7.82, 12.01, 13.24], [3.9, 8.62, 14.54], [-4.77, 13.08, 14.62], [-2.32, 6.71, 14.63], [-8.43, 10.47, 14.78], [4.58, 6.47, 14.86], [1.53, 2.16, 14.86], [-0.73, 2.48, 14.95], [2.32, 6.24, 15.1], [1.72, 8.49, 15.11], [-6.95, 12.95, 15.18], [-4.38, 9.57, 16.49], [2.2, 3.51, 16.57], [-0.85, 5.11, 16.58], [-11.21, 9.49, 16.66], [-1.72, 7.27, 16.73], [-7.82, 11.59, 16.73], [0.47, 7.7, 16.81], [5.11, 7.37, 16.89], [-6.58, 9.72, 16.9], [1.33, 5.53, 16.97], [-6.83, 12.86, 18.28], [1.33, 2.3, 18.36], [-4.05, 10.74, 18.37], [2.58, 6.61, 18.51], [-7.63, 8.63, 18.6], [-1.53, 4.32, 18.6], [-8.68, 10.65, 18.69], [-2.05, 6.52, 18.83], [-7.43, 14.96, 18.84], [0.73, 4.4, 18.92], [-7.42, 11.73, 20.22], [0.48, 7.52, 20.32], [-11.23, 9.85, 20.29], [-6.59, 9.57, 20.4], [-4.38, 9.95, 20.44], [1.75, 5.67, 20.45], [5.11, 7.75, 20.61], [-5.22, 12.14, 20.62], [-8.25, 13.76, 20.69], [-1.73, 7.64, 20.74], [0.74, 4.37, 22.01], [-7.91, 8.76, 22.05], [-8.57, 11.05, 21.99], [-5.34, 14.77, 22.33], [1.44, 2.11, 22.32], [-7.57, 15.08, 22.43], [2.4, 6.81, 22.34], [-3.76, 10.46, 22.53], [-1.38, 4.19, 22.72], [-10.07, 8.61, 22.66], [1.64, 5.34, 23.81], [5.46, 7.83, 24.3], [-7.28, 9.56, 24.0], [-8.38, 13.96, 24.29], [-7.97, 11.79, 24.02], [-1.76, 7.42, 24.33], [-5.76, 11.94, 24.01], [1.89, 3.12, 24.29], [-0.42, 5.64, 24.53], [-5.04, 9.66, 24.17], [-2.2, 12.88, 7.13], [1.26, 8.84, 7.32], [0.77, 10.96, 7.19], [-2.51, 5.92, 7.35], [-1.51, 10.85, 7.5], [-4.55, 6.52, 7.53], [-6.71, 6.97, 7.39], [-0.66, 1.95, 7.7], [-4.29, 12.79, 7.67], [-0.79, 8.65, 7.74], [-7.43, 5.34, 8.84], [-3.91, 7.82, 9.08], [2.19, 9.44, 9.14], [-5.12, 5.22, 9.12], [1.35, 11.62, 9.23], [-4.76, 15.88, 9.15], [-2.56, 3.38, 9.38], [-0.97, 11.73, 9.42], [-3.52, 14.02, 9.38], [-1.69, 1.25, 9.48], [-9.89, 8.53, 10.79], [-4.78, 6.62, 10.91], [-7.1, 6.43, 10.87], [-3.51, 10.94, 11.06], [-4.56, 12.95, 11.13], [1.52, 8.63, 11.14], [-2.58, 6.33, 11.19], [1.0, 10.84, 11.36], [-1.32, 10.65, 11.36], [3.79, 8.7, 11.45], [-10.48, 7.41, 12.76], [-2.58, 3.23, 12.83], [-5.11, 5.57, 12.84], [-3.53, 13.88, 12.92], [-7.43, 5.67, 13.0], [-1.33, 1.36, 13.0], [-1.0, 12.09, 13.07], [-8.3, 7.83, 13.15], [-2.2, 9.44, 13.16], [-4.77, 3.38, 13.24], [-5.25, 8.62, 14.54], [-1.72, 4.45, 14.62], [-5.38, 15.34, 14.63], [0.73, 10.47, 14.78], [-4.58, 6.47, 14.86], [-1.53, 10.79, 14.86], [-3.78, 11.11, 14.95], [-6.83, 6.24, 15.1], [-7.43, 8.49, 15.11], [-3.9, 4.32, 15.18], [-1.33, 0.94, 16.49], [-0.85, 12.14, 16.57], [-3.9, 13.74, 16.58], [-2.05, 9.49, 16.66], [-4.77, 15.9, 16.73], [1.33, 11.59, 16.73], [-8.68, 7.7, 16.81], [-4.05, 7.37, 16.89], [2.58, 9.72, 16.9], [-1.72, 14.16, 16.97], [-3.78, 4.23, 18.28], [-1.72, 10.93, 18.36], [-1.0, 2.11, 18.37], [-6.58, 6.61, 18.51], [1.53, 8.63, 18.6], [-4.58, 12.95, 18.6], [0.47, 10.65, 18.69], [-5.11, 15.15, 18.83], [-4.38, 6.33, 18.84], [-2.32, 13.03, 18.92], [1.72, 11.73, 20.26], [-8.7, 7.53, 20.29], [-2.04, 9.82, 20.27], [2.57, 9.55, 20.37], [-1.36, 1.35, 20.43], [-7.41, 5.68, 20.47], [-4.02, 7.75, 20.54], [-2.21, 3.57, 20.68], [-5.25, 5.13, 20.61], [-4.8, 16.29, 20.73], [-2.12, 12.91, 22.01], [1.3, 8.73, 22.1], [0.79, 10.91, 22.11], [-2.32, 6.2, 22.41], [-1.49, 10.73, 22.26], [-4.57, 6.45, 22.38], [-6.8, 6.86, 22.41], [-0.77, 1.96, 22.45], [-4.31, 12.77, 22.58], [-0.88, 8.6, 22.68], [-7.24, 5.2, 23.91], [-4.07, 7.6, 24.44], [2.04, 9.2, 24.25], [-5.08, 4.88, 23.69], [1.41, 11.52, 24.29], [-4.59, 15.86, 24.3], [-2.39, 3.09, 24.47], [-0.9, 11.56, 24.2], [-3.43, 13.93, 24.35], [4.22, 9.57, 23.98], [-2.08, 7.31, 38.98], [-8.98, 12.19, 38.31], [-1.54, 4.77, 38.26], [-4.1, 8.74, 38.41], [1.21, 4.98, 37.71], [-6.57, 8.33, 37.8], [-3.98, 6.5, 36.99], [-7.22, 10.95, 36.96], [-1.09, 6.62, 36.51], [-10.09, 10.82, 36.41], [-0.46, 4.01, 35.79], [-4.87, 9.29, 35.84], [1.97, 4.45, 35.1], [-7.55, 9.02, 35.18], [-2.87, 7.88, 34.97], [-8.22, 11.64, 34.35], [-2.44, 5.41, 34.35], [-5.01, 7.23, 33.59], [0.22, 5.7, 33.55], [-5.89, 10.01, 33.2], [1.09, 2.92, 33.16], [-8.57, 9.71, 32.4], [-2.17, 7.36, 32.36], [-8.97, 12.18, 31.76], [-1.48, 4.73, 31.67], [-4.17, 8.79, 31.58], [1.23, 4.96, 30.83], [-6.68, 8.39, 31.06], [-3.96, 6.49, 30.3], [-7.22, 10.94, 30.14], [-1.06, 6.57, 29.67], [-10.17, 10.87, 29.65], [-0.47, 4.03, 28.68], [-4.98, 9.13, 29.16], [2.02, 4.47, 28.11], [-8.09, 9.21, 28.38], [-2.93, 7.86, 28.26], [-8.04, 11.78, 27.39], [-2.41, 5.47, 27.44], [-4.61, 7.2, 26.31], [0.21, 5.84, 26.42], [-6.08, 9.71, 26.97], [1.59, 2.66, 26.12], [-8.32, 9.42, 25.66], [-0.05, 10.19, 38.98], [-6.95, 15.07, 38.31], [0.49, 7.65, 38.26], [-2.06, 11.62, 38.41], [3.25, 7.86, 37.71], [-4.54, 11.21, 37.8], [-1.94, 9.38, 36.99], [-5.19, 13.82, 36.96], [0.94, 9.5, 36.51], [-8.06, 13.69, 36.41], [1.58, 6.89, 35.79], [-2.84, 12.16, 35.84], [4.01, 7.33, 35.1], [-5.52, 11.9, 35.18], [-0.84, 10.75, 34.97], [-6.18, 14.52, 34.35], [-0.41, 8.29, 34.35], [-2.98, 10.11, 33.59], [2.25, 8.57, 33.55], [-3.86, 12.89, 33.2], [3.12, 5.8, 33.16], [-6.54, 12.59, 32.4], [-0.14, 10.23, 32.36], [-6.94, 15.05, 31.76], [0.55, 7.6, 31.67], [-2.14, 11.66, 31.58], [3.25, 7.85, 30.88], [-4.61, 11.24, 30.99], [-1.99, 9.36, 30.28], [-5.19, 13.87, 30.24], [0.94, 9.47, 29.74], [-8.11, 13.76, 29.71], [1.47, 6.96, 28.74], [-2.89, 12.19, 28.98], [3.96, 7.32, 28.28], [-5.5, 11.96, 28.46], [-0.89, 10.73, 28.39], [-6.08, 14.55, 27.6], [-0.59, 8.37, 27.33], [-3.5, 10.21, 27.11], [1.93, 8.53, 26.07], [-1.24, 10.97, 25.89], [3.59, 5.76, 26.21], [-5.55, 12.13, 25.94], [-4.11, 4.44, 38.98], [-11.01, 9.32, 38.31], [2.53, 10.53, 38.26], [-6.13, 5.86, 38.41], [-0.82, 2.1, 37.71], [-2.5, 14.08, 37.8], [0.09, 12.26, 36.99], [-9.26, 8.07, 36.96], [-3.13, 3.74, 36.51], [-6.02, 16.57, 36.41], [3.61, 9.77, 35.79], [-6.91, 6.41, 35.84], [-0.06, 1.58, 35.1], [-3.48, 14.77, 35.18], [-4.91, 5.0, 34.97], [-10.25, 8.76, 34.35], [1.63, 11.16, 34.35], [-0.94, 12.99, 33.59], [-1.82, 2.82, 33.55], [-7.93, 7.14, 33.2], [5.16, 8.67, 33.16], [-4.5, 15.46, 32.4], [-4.2, 4.48, 32.36], [-11.01, 9.3, 31.76], [2.59, 10.48, 31.67], [-6.21, 5.91, 31.58], [-0.8, 2.1, 30.82], [-2.53, 14.12, 30.96], [0.1, 12.28, 30.28], [-9.34, 8.03, 30.19], [-3.05, 3.7, 29.69], [-6.14, 16.62, 29.74], [3.52, 9.79, 28.72], [-6.72, 6.61, 29.05], [-0.07, 1.53, 28.1], [-3.33, 14.72, 28.46], [-4.79, 5.05, 28.23], [-10.43, 8.45, 27.37], [1.48, 11.16, 27.47], [-0.97, 13.24, 27.26], [-1.91, 2.81, 26.35], [-7.77, 7.18, 26.69], [5.27, 8.28, 26.3], [-3.38, 13.3, 26.17]], "largest_force_eV_per_A": 0.077}, "notes_on_the_results": {"warnings": ["The joined cell has rearranged, moving an atom of Ti in Ti₉Se₂ by 3.3 Å, and another search could end elsewhere."]}, "run_times": ["structure search with the learned potential PET-MAD and D3 (332 atoms): 2,495 s on 16 vCPUs (AMD EPYC).", "r²SCAN+rVV10 potentials and edges of a bulk crystal in our DFT code (40 atoms): 9 s on 16 vCPUs (AMD EPYC).", "HSE06 band edges of a bulk crystal in our DFT code (40 atoms): 116 s on 60 vCPUs (AMD EPYC).", "r²SCAN+rVV10 relaxation of a slab in our DFT code, 9 runs (132 to 332 atoms): 209 to 4,220 s each on 16 vCPUs (AMD EPYC, Intel Xeon).", "r²SCAN+rVV10 single point of a slab in our DFT code, 3 runs (332 atoms): 626 to 1,897 s each on 60 vCPUs (Intel Xeon).", "r²SCAN+rVV10 single point of a slab in our DFT code, 4 runs (132 to 200 atoms): 127 to 329 s each on 16 vCPUs (AMD EPYC, Intel Xeon)."]}